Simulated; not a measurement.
{"material": "P4/nmm BiOF(001) on R-3m CdCN₂(01-12)", "family": "junctions of semiconductors and insulators", "design": {"substrate": "CdCN2", "film": "BiOF", "fit": 1}, "method": "One abrupt interface between two stoichiometric slabs in vacuum, at 0 K, with the film strained to the substrate. Indices are on the axes of each space group's standard setting. Each crystal was relaxed beforehand in r²SCAN+rVV10 in VASP. The learned potential PET-MAD ranked its faces and endings, and with D3 chose the arrangement, and but for magnetic metals and some other magnets set the film's thinning and inner displacements and each slab's far face, which DFT holds as they are. r²SCAN+rVV10 in our DFT code (PAW, 480 eV, dipole correction) relaxed up to 6 Å on each side of the interface, and the same atoms of each slab alone, for up to three pairs of endings. The values are those of the pair with the highest work of separation less the cost of its two cuts, which is the potential's less what the bare slabs gain in DFT. Band edges are those of the unstrained bulk crystals in HSE06, plus any spin–orbit shift, lined up by the atoms' potentials in each slab's middle, and followed to the interface along any field there. The spin–orbit shifts of BiOF are HSE06's own, on that build. They're how far the whole zone's edges move, against the mean potential, when the coupling is turned on. The spin–orbit shifts of CdCN₂ are from r²SCAN in VASP.", "check_against_measurements": {"summary": "The valence offsets were compared with published measurements on 103 pairs, whatever face was measured, and the conduction offsets on 40, many of them derived from measured gaps. They were 0.91 and 0.93 eV off (root mean square). Half of the valence offsets were within 0.38 eV, but 19 missed by over 1 eV, and the worst by 3.9 eV. Sorted afterwards, those with a face that is said to be made neutral by a partly filled plane, or with a warning of a field, did no better than predicting no change, and those with a gap of over 6 eV were about 1.2 eV off. The work and the dipole are unchecked. About a fifth of the library was added after this comparison: most of its magnets, ordered alloys and semimetals, every crystal of over 24 atoms, and those with Pr, Nd or a noble gas.", "properties": {"valence offset": {"bar": "missed, with a mean error in a change of 0.92 eV, against a bar of 0.35 and 1.76 for predicting no change", "least_change_taken_as_resolved": "0.95 eV"}, "conduction offset": {"bar": "missed, with a mean error in a change of 0.70 eV, against a bar of 0.35 and 1.42 for predicting no change", "least_change_taken_as_resolved": "0.95 eV"}}}, "known_limit": "Our DFT code often warns that a k-mesh, which is shifted off Γ, lacks the crystal's symmetry. For 107 bulk crystals with that warning, the HSE06 gaps were within 0.1 eV of VASP's. Its effect on the slabs is untested.", "warnings": ["Nothing tests how far the two crystals would react in time, or whether this interface could be grown. Other faces, endings or oxygen contents can give very different values."], "caution": "Some of these results are doubtful; see the notes after them.", "substrate": {"formula": "CdCN2", "space_group": "R-3m", "lattice_lengths_A": [3.533, 3.533, 14.586], "face": "(01-12)", "cells_in_the_ending": 1, "outer_planes_before_relaxing": "N, CdC at 0.5 Å, N at 1.0 Å, N at 2.8 Å", "on_the_relaxed_bare_face": "each element's outermost atom lies at a depth of 0.0 Å for N, 0.3 Å for C and 0.4 Å for Cd", "hse06_gap_eV": 3.6, "r2scan_rvv10_gap_without_spin_orbit_coupling_eV": 2.73, "spin_orbit_coupling_included": true, "bare_ionisation_energy_eV": 5.7, "bare_electron_affinity_eV": 2.11}, "film": {"formula": "BiOF", "space_group": "P4/nmm", "lattice_lengths_A": [3.729, 3.729, 6.179], "face": "(001)", "cells_in_the_ending": 1, "outer_planes_before_relaxing": "F, Bi at 0.8 Å, O₂ at 2.1 Å", "on_the_relaxed_bare_face": "each element's outermost atom lies at a depth of 0.0 Å for F, 0.8 Å for Bi and 2.1 Å for O", "note": "The lattice lengths are the unstrained crystal's, and the bare levels the strained film's.", "hse06_gap_eV": 4.09, "r2scan_rvv10_gap_without_spin_orbit_coupling_eV": 3.78, "spin_orbit_coupling_included": true, "bare_ionisation_energy_eV": 7.48, "bare_electron_affinity_eV": 3.39}, "fit": "4 cells of BiOF(001) on 3 of CdCN₂(01-12), with [110] along [01-1-1], in 55.9 Å² and 156 atoms; the film is strained by +0.5% and +0.0% in the plane and +0.0% along its normal", "values": {"valence_offset_eV": -2.08, "conduction_offset_eV": -1.59, "work_of_separation_J_per_m2": 0.52, "shortest_distance_across_A": 2.42, "interface_dipole_eV": -0.31, "alignment": "staggered (type II), with the lower conduction edge in BiOF and the higher valence edge in CdCN₂"}, "standard_errors": {}, "definitions": {"valence_offset_eV": "The film's valence edge less the substrate's.", "conduction_offset_eV": "The film's conduction edge less the substrate's.", "work_of_separation_J_per_m2": "The energy to part the interface into two relaxed slabs, with the film still strained.", "shortest_distance_across_A": "The shortest distance between an atom of the substrate and one of the film.", "interface_dipole_eV": "How far joining raises the film's levels against the substrate's, from where a common vacuum level puts them."}, "search": ["the learned potential PET-MAD, with D3's dispersion, relaxed 32 placings, and has a work of separation of 0.50 J/m² for this one", "CdCN₂ ends, before relaxing and in one cell of its face, in N, CdC at 0.5 Å, N at 1.0 Å, N at 2.8 Å", "BiOF ends, before relaxing and in one cell of its face, in F, Bi at 0.8 Å, O₂ at 2.1 Å"], "other_endings": [], "bonding": "shortest distance across 2.42 Å (F–Cd, the film's atom first); contacts within 1.17 times their covalent radii and 0.7 Å of both atoms' shortest: none", "structure": {"cell_A": [[0.0, 5.273, 0.0], [-10.599, 0.0, 0.0], [0.0, 0.0, 50.4]], "symbols": "N Cd C N N Cd C N N Cd C N N Cd C N N Cd C N N Cd C N N Cd C N N Cd C N N Cd C N N Cd C N N Cd C N N Cd C N N Cd C N N Cd C N N Cd C N N Cd C N N Cd C N N Cd C N N Cd C N N Cd C N N Cd C N F Bi O O Bi F F Bi O O Bi F F Bi O O Bi F F Bi O O Bi F F Bi O O Bi F F Bi O O Bi F F Bi O O Bi F F Bi O O Bi F F Bi O O Bi F F Bi O O Bi F F Bi O O Bi F F Bi O O Bi F", "substrate_atoms": 84, "positions_from_the_learned_potential_A": [[-5.3, 1.88, 7.05], [-7.06, 3.27, 7.45], [-5.3, 0.7, 7.36], [-5.3, 4.78, 7.7], [-3.53, 3.13, 9.8], [-5.3, 4.62, 10.13], [-7.07, 1.98, 10.21], [-7.06, 0.82, 10.61], [-5.3, 4.31, 12.49], [-7.07, 0.54, 12.97], [-5.3, 3.17, 12.97], [-5.3, 2.04, 13.45], [-3.53, 0.22, 15.32], [-5.3, 1.72, 15.79], [-7.07, 4.36, 15.79], [-7.07, 3.22, 16.27], [-5.3, 1.4, 18.14], [-7.07, 2.91, 18.61], [-5.3, 0.27, 18.61], [-5.3, 4.41, 19.09], [-3.54, 2.63, 20.95], [-5.32, 4.09, 21.43], [-7.07, 1.46, 21.41], [-7.07, 0.32, 21.86], [-5.29, 3.9, 23.82], [-7.04, 0.11, 24.23], [-5.25, 2.72, 24.21], [-5.24, 1.57, 24.58], [-1.76, 1.88, 7.05], [-3.53, 3.27, 7.45], [-1.76, 0.7, 7.36], [-1.76, 4.78, 7.7], [-0.0, 3.13, 9.8], [-1.77, 4.62, 10.13], [-3.53, 1.98, 10.21], [-3.53, 0.82, 10.61], [-1.77, 4.31, 12.49], [-3.53, 0.54, 12.97], [-1.77, 3.17, 12.97], [-1.77, 2.04, 13.45], [-0.0, 0.22, 15.32], [-1.77, 1.72, 15.79], [-3.53, 4.36, 15.79], [-3.53, 3.22, 16.27], [-1.77, 1.4, 18.14], [-3.53, 2.91, 18.61], [-1.77, 0.27, 18.61], [-1.77, 4.41, 19.09], [-10.59, 2.61, 20.96], [-1.75, 4.09, 21.42], [-3.54, 1.47, 21.35], [-3.54, 0.32, 21.75], [-1.77, 3.89, 23.79], [-3.53, 0.11, 24.08], [-1.82, 2.71, 24.17], [-1.83, 1.56, 24.56], [-8.83, 1.88, 7.05], [-10.6, 3.27, 7.45], [-8.83, 0.7, 7.36], [-8.83, 4.78, 7.7], [-7.07, 3.13, 9.8], [-8.83, 4.62, 10.13], [-0.0, 1.98, 10.21], [-10.6, 0.82, 10.61], [-8.83, 4.31, 12.49], [0.0, 0.54, 12.97], [-8.83, 3.17, 12.97], [-8.83, 2.04, 13.45], [-7.07, 0.22, 15.32], [-8.83, 1.72, 15.79], [0.0, 4.36, 15.79], [-10.6, 3.22, 16.27], [-8.83, 1.4, 18.14], [0.0, 2.91, 18.61], [-8.83, 0.27, 18.61], [-8.83, 4.41, 19.09], [-7.07, 2.61, 20.97], [-8.83, 4.08, 21.48], [-10.59, 1.46, 21.4], [-10.59, 0.32, 21.84], [-8.83, 3.82, 23.89], [-0.03, 0.11, 24.2], [-8.84, 2.65, 24.27], [-8.84, 1.48, 24.64], [-3.49, 0.61, 43.35], [-0.99, 0.24, 42.53], [-2.27, 4.32, 41.23], [-2.27, 1.68, 41.22], [-3.63, 0.32, 39.94], [-0.87, 0.47, 39.06], [-3.58, 0.38, 37.2], [-0.93, 0.38, 36.34], [-2.25, 4.34, 35.05], [-2.25, 1.7, 35.05], [-3.58, 0.38, 33.75], [-0.93, 0.38, 32.9], [-3.64, 0.62, 30.97], [-0.92, 0.43, 30.16], [-2.23, 4.38, 28.8], [-2.27, 1.71, 28.8], [-3.58, 0.32, 27.55], [-0.54, 5.24, 26.55], [-8.79, 0.61, 43.35], [-6.29, 0.24, 42.53], [-7.57, 4.32, 41.23], [-7.57, 1.68, 41.22], [-8.92, 0.32, 39.94], [-6.17, 0.47, 39.06], [-8.88, 0.38, 37.2], [-6.23, 0.38, 36.34], [-7.55, 4.34, 35.05], [-7.55, 1.7, 35.05], [-8.88, 0.38, 33.75], [-6.23, 0.38, 32.9], [-9.04, 0.49, 31.03], [-6.19, 0.42, 30.15], [-7.54, 4.32, 28.97], [-7.56, 1.68, 28.92], [-8.9, 0.29, 27.58], [-6.57, 5.25, 26.59], [-6.14, 3.24, 43.35], [-3.64, 2.88, 42.53], [-4.92, 1.68, 41.23], [-4.92, 4.32, 41.22], [-6.27, 2.96, 39.94], [-3.52, 3.1, 39.06], [-6.23, 3.01, 37.2], [-3.58, 3.02, 36.34], [-4.9, 1.7, 35.05], [-4.9, 4.34, 35.05], [-6.23, 3.02, 33.75], [-3.58, 3.02, 32.9], [-5.96, 2.9, 31.01], [-3.63, 2.93, 30.13], [-4.92, 1.69, 28.81], [-4.91, 4.35, 28.79], [-6.37, 3.06, 27.57], [-3.32, 3.44, 26.61], [-0.84, 3.24, 43.35], [-8.94, 2.88, 42.53], [-10.22, 1.68, 41.23], [-10.22, 4.32, 41.22], [-0.98, 2.96, 39.94], [-8.82, 3.1, 39.06], [-0.93, 3.01, 37.2], [-8.88, 3.02, 36.34], [-10.2, 1.7, 35.05], [-10.2, 4.34, 35.05], [-0.93, 3.02, 33.75], [-8.88, 3.02, 32.9], [-0.89, 2.87, 31.01], [-8.96, 2.95, 30.17], [-10.23, 1.68, 28.85], [-10.22, 4.31, 28.91], [-0.98, 3.07, 27.53], [-8.74, 3.27, 26.9]], "relaxed_positions_A": [[-5.3, 1.88, 7.05], [-7.06, 3.27, 7.45], [-5.3, 0.7, 7.36], [-5.3, 4.78, 7.7], [-3.53, 3.13, 9.8], [-5.3, 4.62, 10.13], [-7.07, 1.98, 10.21], [-7.06, 0.82, 10.61], [-5.3, 4.31, 12.49], [-7.07, 0.54, 12.97], [-5.3, 3.17, 12.97], [-5.3, 2.04, 13.45], [-3.53, 0.22, 15.32], [-5.3, 1.72, 15.79], [-7.07, 4.36, 15.79], [-7.07, 3.22, 16.27], [-5.3, 1.4, 18.14], [-7.07, 2.91, 18.61], [-5.3, 0.27, 18.61], [-5.3, 4.41, 19.09], [-3.54, 2.63, 20.96], [-5.32, 4.1, 21.43], [-7.07, 1.46, 21.43], [-7.07, 0.32, 21.88], [-5.28, 3.9, 23.83], [-7.03, 0.1, 24.23], [-5.24, 2.72, 24.22], [-5.23, 1.57, 24.62], [-1.76, 1.88, 7.05], [-3.53, 3.27, 7.45], [-1.76, 0.7, 7.36], [-1.76, 4.78, 7.7], [-0.0, 3.13, 9.8], [-1.77, 4.62, 10.13], [-3.53, 1.98, 10.21], [-3.53, 0.82, 10.61], [-1.77, 4.31, 12.49], [-3.53, 0.54, 12.97], [-1.77, 3.17, 12.97], [-1.77, 2.04, 13.45], [0.0, 0.22, 15.32], [-1.77, 1.72, 15.79], [-3.53, 4.36, 15.79], [-3.53, 3.22, 16.27], [-1.77, 1.4, 18.14], [-3.53, 2.91, 18.61], [-1.77, 0.27, 18.61], [-1.77, 4.41, 19.09], [-10.59, 2.6, 20.96], [-1.75, 4.1, 21.42], [-3.54, 1.48, 21.37], [-3.54, 0.32, 21.78], [-1.78, 3.9, 23.79], [-3.53, 0.12, 24.08], [-1.81, 2.72, 24.18], [-1.82, 1.57, 24.58], [-8.83, 1.88, 7.05], [-10.6, 3.27, 7.45], [-8.83, 0.7, 7.36], [-8.83, 4.78, 7.7], [-7.07, 3.13, 9.8], [-8.83, 4.62, 10.13], [-0.0, 1.98, 10.21], [-10.6, 0.82, 10.61], [-8.83, 4.31, 12.49], [0.0, 0.54, 12.97], [-8.83, 3.17, 12.97], [-8.83, 2.04, 13.45], [-7.07, 0.22, 15.32], [-8.83, 1.72, 15.79], [0.0, 4.36, 15.79], [-10.6, 3.22, 16.27], [-8.83, 1.4, 18.14], [0.0, 2.91, 18.61], [-8.83, 0.27, 18.61], [-8.83, 4.41, 19.09], [-7.07, 2.6, 20.97], [-8.83, 4.09, 21.47], [-10.58, 1.46, 21.41], [-10.58, 0.32, 21.86], [-8.83, 3.79, 23.87], [-0.03, 0.1, 24.21], [-8.83, 2.62, 24.26], [-8.84, 1.46, 24.65], [-3.49, 0.6, 43.31], [-0.99, 0.23, 42.49], [-2.28, 4.31, 41.19], [-2.27, 1.68, 41.18], [-3.63, 0.32, 39.9], [-0.88, 0.46, 39.02], [-3.59, 0.37, 37.16], [-0.93, 0.38, 36.3], [-2.26, 4.33, 35.01], [-2.26, 1.69, 35.01], [-3.58, 0.38, 33.71], [-0.93, 0.37, 32.86], [-3.61, 0.56, 30.95], [-0.93, 0.4, 30.12], [-2.24, 4.37, 28.79], [-2.27, 1.69, 28.77], [-3.59, 0.31, 27.53], [-0.59, 5.26, 26.57], [-8.79, 0.6, 43.31], [-6.29, 0.23, 42.49], [-7.58, 4.31, 41.19], [-7.57, 1.68, 41.18], [-8.93, 0.32, 39.9], [-6.18, 0.46, 39.02], [-8.89, 0.37, 37.16], [-6.23, 0.38, 36.3], [-7.56, 4.33, 35.01], [-7.56, 1.69, 35.01], [-8.88, 0.38, 33.71], [-6.23, 0.37, 32.86], [-8.96, 0.43, 31.0], [-6.21, 0.4, 30.13], [-7.55, 4.3, 28.92], [-7.56, 1.67, 28.87], [-8.9, 0.29, 27.54], [-6.55, 5.27, 26.6], [-6.14, 3.24, 43.31], [-3.64, 2.87, 42.49], [-4.93, 1.67, 41.19], [-4.92, 4.31, 41.18], [-6.28, 2.95, 39.9], [-3.53, 3.1, 39.02], [-6.24, 3.01, 37.16], [-3.58, 3.01, 36.3], [-4.91, 1.69, 35.01], [-4.91, 4.33, 35.01], [-6.23, 3.01, 33.71], [-3.58, 3.01, 32.86], [-6.02, 2.92, 30.98], [-3.62, 2.93, 30.1], [-4.92, 1.68, 28.78], [-4.92, 4.34, 28.77], [-6.36, 3.04, 27.54], [-3.37, 3.38, 26.64], [-0.84, 3.24, 43.31], [-8.94, 2.87, 42.49], [-10.23, 1.67, 41.19], [-10.22, 4.31, 41.18], [-0.98, 2.95, 39.9], [-8.83, 3.1, 39.02], [-0.94, 3.01, 37.16], [-8.88, 3.01, 36.3], [-10.21, 1.69, 35.01], [-10.21, 4.33, 35.01], [-0.93, 3.01, 33.71], [-8.88, 3.01, 32.86], [-0.96, 2.91, 30.98], [-8.94, 2.95, 30.13], [-10.24, 1.67, 28.83], [-10.23, 4.3, 28.88], [-0.97, 3.05, 27.51], [-8.78, 3.25, 26.89]], "largest_force_eV_per_A": 0.048}, "notes_on_the_results": {"warnings": ["The comparison with measurements had no search of the whole zone, and took every spin–orbit shift from r²SCAN, so it doesn't test how the edges of BiOF are found here."]}, "run_times": ["structure search with the learned potential PET-MAD and D3 (156 atoms): 530 s on 16 vCPUs (AMD EPYC).", "r²SCAN+rVV10 potentials and edges of a bulk crystal in our DFT code, 2 runs (4 to 6 atoms): 4 s each on 16 vCPUs (AMD EPYC).", "HSE06 band edges of a bulk crystal in our DFT code, 2 runs (4 to 6 atoms): 6 s each on 16 vCPUs (AMD EPYC).", "r²SCAN+rVV10 relaxation of a slab in our DFT code, 3 runs (72 to 156 atoms): 69 to 611 s each on 16 vCPUs (AMD EPYC, Intel Xeon).", "r²SCAN+rVV10 single point of a slab in our DFT code, 3 runs (72 to 156 atoms): 29 to 159 s each on 16 vCPUs (AMD EPYC, Intel Xeon).", "HSE06 band edges of CdCN₂, at listed points and over the zone, in our DFT code (4 atoms): 9 s on 16 vCPUs (AMD EPYC).", "HSE06 band edges of BiOF, at listed points and over the zone, in our DFT code (6 atoms): 12 s on 16 vCPUs (AMD EPYC).", "HSE06 band edges of BiOF over the zone, without and with spin–orbit coupling, each started from r²SCAN, in our DFT code (6 atoms): 38 s on 16 vCPUs (Intel Xeon)."]}